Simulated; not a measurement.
{"material": "P6₃/mmc Ti₂AlN(0001) on P4₁2₁2 TeO₂(110)", "family": "metals on semiconductors and insulators", "design": {"substrate": "TeO2", "film": "Ti2AlN", "fit": 1}, "method": "One abrupt interface between two stoichiometric slabs in vacuum, at 0 K, with the film strained to the substrate. Indices are on the axes of each space group's standard setting. Each crystal was relaxed beforehand in r²SCAN+rVV10 in VASP. The learned potential PET-MAD ranked its faces and endings, and with D3 chose the arrangement, and but for magnetic metals and some other magnets set the film's thinning and inner displacements and each slab's far face, which DFT holds as they are. r²SCAN+rVV10 in our DFT code (PAW, 480 eV, dipole correction) relaxed up to 6 Å on each side of the interface, and the same atoms of each slab alone, for up to three pairs of endings. The values are those of the pair with the highest work of separation less the cost of its two cuts, which is the potential's less what the bare slabs gain in DFT. Band edges are those of the unstrained bulk crystals in HSE06, plus any spin–orbit shift from r²SCAN in VASP, lined up by the atoms' potentials in each slab's middle, and followed to the interface along any field there.", "check_against_measurements": {"summary": "The barriers were compared with published measurements on 249 pairs, whatever face was measured and with a pair's two barriers related by its measured gap, and were 0.45 eV off for electrons and 0.53 for holes (root mean square), with the largest misses on wide gaps. Their differences between two substrates under one metal beat predicting none, though for electrons only narrowly without the gaps of over 5 eV, but those between two metals on one substrate didn't: they were 0.44 eV off against 0.38, though 70% of those measured at 0.2 eV or more had the right sign. The works were compared with those of 62 pairs, mostly from liquid drops on ceramics or glass and then raised by 28% (the median by which the solid metals' calculated surface energies exceed their liquids' measured surface tensions), and were 0.76 J/m² too high on average, most of all on nitrides, SiC and diamond, and their differences were worse than predicting none (1.04 against 0.54 J/m²). The dipole is unchecked. Where two metals' barriers were calculated to differ by 0.65 eV or more, the measured difference was typically a third of that, so a ranking of metals is the calculation's, and may not hold in real contacts. The 25 electron barriers that were calculated at 0.6 eV or less, with 1.5 eV or more for holes, were 0.5 eV too low on average. About a fifth of the library was added after this comparison: most of its magnets, ordered alloys and semimetals, every crystal of over 24 atoms, and those with Pr, Nd or a noble gas. Eleven electron barriers with those metals, seven of them Cr's, were then 0.77 eV off, or 0.43 without Cr on BN, which was 2.2 eV too low. Three more were stopped unfinished.", "properties": {"electron barrier": {"bar": "missed, with an error in a change of substrate of 0.63 eV, against a bar of 0.40 and 1.31 for predicting no change", "least_change_taken_as_resolved": "0.65 eV"}, "hole barrier": {"bar": "missed, with an error in a change of substrate of 0.80 eV, against a bar of 0.40 and 1.71 for predicting no change", "least_change_taken_as_resolved": "0.8 eV"}}, "failed": {"a barrier's change between two metals on one substrate": "an error of 0.44 eV, against a bar of 0.40 and 0.38 for predicting no change", "work of separation": "an error in a change of 1.04 J/m², against a bar of 0.45 and 0.54 for predicting no change"}}, "known_limit": "Against measurements of liquid metals on crystals with a gap, this method's works of separation did worse than predicting no change. They are those of ideal, clean faces, and can be many times the measured ones, above all on diamond, SiC and nitrides.", "warnings": ["Nothing tests how far the two crystals would react in time, or whether this interface could be grown. Other faces, endings or oxygen contents can give very different values."], "caution": "Some of these results are doubtful; see the notes after them.", "substrate": {"formula": "TeO2", "space_group": "P4_12_12", "lattice_lengths_A": [4.776, 4.776, 7.6], "face": "(110)", "cells_in_the_ending": 1, "outer_planes_before_relaxing": "O, Te₂ at 0.5 Å, O at 0.8 Å, O₂ at 1.7 Å (the cut goes through a plane of TeO₂, and leaves it partly filled, with O)", "on_the_relaxed_bare_face": "each element's outermost atom lies at a depth of 0.0 Å for O and 0.8 Å for Te", "hse06_gap_eV": 4.13, "r2scan_rvv10_gap_without_spin_orbit_coupling_eV": 3.46, "spin_orbit_coupling_included": true, "bare_ionisation_energy_eV": 6.52, "bare_electron_affinity_eV": 2.39}, "film": {"formula": "Ti2AlN", "space_group": "P6_3/mmc", "lattice_lengths_A": [2.975, 2.975, 13.605], "face": "(0001)", "cells_in_the_ending": 1, "outer_planes_before_relaxing": "Ti, N at 1.2 Å, Ti at 2.3 Å", "on_the_relaxed_bare_face": "each element's outermost atom lies at a depth of 0.0 Å for Ti, 1.2 Å for N and 4.6 Å for Al", "note": "The lattice lengths are the unstrained crystal's, and the bare levels the strained film's.", "bare_work_function_eV": 4.9}, "fit": "14 cells of Ti₂AlN(0001) on 2 of TeO₂(110), with [5-4-10] along [001], in 102.7 Å² and 256 atoms; the film is strained by −0.9% and −3.5% in the plane and +1.4% along its normal", "values": {"electron_barrier_eV": 1.8, "hole_barrier_eV": 2.33, "work_of_separation_J_per_m2": 6.17, "shortest_distance_across_A": 1.79, "interface_dipole_eV": 0.72}, "standard_errors": {}, "definitions": {"electron_barrier_eV": "The substrate's conduction edge less the Fermi level.", "hole_barrier_eV": "The Fermi level less the substrate's valence edge.", "work_of_separation_J_per_m2": "The energy to part the interface into two relaxed slabs, with the film still strained.", "shortest_distance_across_A": "The shortest distance between an atom of the substrate and one of the film.", "interface_dipole_eV": "How far joining raises the film's levels against the substrate's, from where a common vacuum level puts them."}, "search": ["the learned potential PET-MAD, with D3's dispersion, relaxed 128 placings of 4 pairs of endings, and has a work of separation of 6.54 J/m² for this one", "TeO₂ ends, before relaxing and in one cell of its face, in O, Te₂ at 0.5 Å, O at 0.8 Å, O₂ at 1.7 Å (the cut goes through a plane of TeO₂, and leaves it partly filled, with O)", "Ti₂AlN ends, before relaxing and in one cell of its face, in Ti, N at 1.2 Å, Ti at 2.3 Å"], "other_endings": [], "bonding": "shortest distance across 1.79 Å (Ti–O, the film's atom first); contacts within 1.17 times their covalent radii and 0.7 Å of both atoms' shortest: Ti–O 23.4 per nm² at 1.79–2.07 Å, Ti–Te 2.9 per nm² at 2.63–2.85 Å", "structure": {"cell_A": [[0.0, 7.6, 0.0], [-13.508, 0.0, 0.0], [0.0, 0.0, 48.0]], "symbols": "O Te Te O O O O O O O Te Te Te Te O O O O O O O O Te Te Te Te O O O O O O O O Te Te Te Te O O O O O O O O Te Te Te Te O O O O O O O O Te Te Te Te O O O O O O O Te Te O O Te Te O O O O O O O Te Te Te Te O O O O O O O O Te Te Te Te O O O O O O O O Te Te Te Te O O O O O O O O Te Te Te Te O O O O O O O O Te Te Te Te O O O O O O O Te Te O Al Ti N Ti Al Ti N Ti Al Ti N Ti Al Ti N Ti Al Ti N Ti Al Ti N Ti Al Ti N Ti Al Ti N Ti Al Ti N Ti Al Ti N Ti Al Ti N Ti Al Ti N Ti Al Ti N Ti Al Ti N Ti Al Ti N Ti Al Ti N Ti Al Ti N Ti Al Ti N Ti Al Ti N Ti Al Ti N Ti Al Ti N Ti Al Ti N Ti Al Ti N Ti Al Ti N Ti Al Ti N Ti Al Ti N Ti Al Ti N Ti Al Ti N Ti", "substrate_atoms": 144, "positions_from_the_learned_potential_A": [[-1.62, 2.94, 6.92], [-3.12, 2.23, 7.62], [-7.26, 7.58, 7.73], [-2.41, 0.4, 7.92], [-6.43, 1.21, 8.84], [-0.55, 6.06, 8.79], [-3.83, 5.31, 9.63], [-2.96, 2.48, 9.53], [-5.48, 3.25, 10.4], [-1.4, 4.21, 10.65], [-3.48, 3.94, 10.78], [-6.66, 1.89, 10.92], [-0.21, 5.65, 10.87], [-3.45, 7.56, 11.05], [-1.4, 7.08, 11.28], [-5.5, 0.44, 11.35], [-3.01, 1.36, 12.27], [-3.84, 6.15, 12.26], [-0.38, 5.25, 12.97], [-6.34, 2.4, 12.93], [-2.04, 3.31, 13.89], [-4.71, 4.29, 13.89], [-6.75, 3.8, 14.14], [-3.22, 1.9, 14.3], [-3.53, 5.7, 14.3], [-6.75, 0.0, 14.45], [-4.71, 7.11, 14.7], [-2.04, 0.49, 14.7], [-6.35, 1.41, 15.63], [-0.41, 6.19, 15.63], [-3.78, 5.21, 16.34], [-2.97, 2.39, 16.34], [-5.42, 3.31, 17.27], [-1.34, 4.29, 17.27], [-3.38, 3.8, 17.52], [-6.6, 1.9, 17.67], [-0.15, 5.7, 17.67], [-3.38, 0.0, 17.83], [-1.34, 7.11, 18.08], [-5.42, 0.49, 18.08], [-2.97, 1.41, 19.01], [-3.78, 6.19, 19.01], [-0.41, 5.21, 19.71], [-6.35, 2.39, 19.71], [-2.04, 3.31, 20.64], [-4.71, 4.29, 20.64], [-6.75, 3.8, 20.9], [-3.22, 1.9, 21.05], [-3.53, 5.7, 21.05], [-6.75, 0.0, 21.2], [-4.71, 7.11, 21.46], [-2.04, 0.49, 21.46], [-6.26, 1.29, 22.55], [-0.41, 6.15, 22.48], [-3.81, 5.24, 23.07], [-3.08, 2.4, 23.12], [-5.51, 3.39, 24.1], [-1.38, 4.3, 24.18], [-3.45, 3.84, 24.27], [-6.76, 1.94, 24.39], [-0.33, 5.85, 24.43], [-3.68, 0.13, 25.73], [-1.59, 7.16, 24.93], [-5.68, 0.76, 25.39], [-3.06, 1.82, 25.9], [-3.82, 7.12, 27.58], [-13.43, 0.9, 28.62], [-5.65, 1.96, 28.59], [-3.82, 4.18, 28.58], [-8.38, 2.92, 27.52], [-1.01, 5.53, 27.6], [-2.73, 1.6, 28.57], [-8.37, 2.94, 6.92], [-9.87, 2.23, 7.62], [-0.51, 7.58, 7.73], [-9.16, 0.4, 7.92], [-13.19, 1.21, 8.84], [-7.3, 6.06, 8.79], [-10.59, 5.31, 9.63], [-9.71, 2.48, 9.53], [-12.24, 3.25, 10.4], [-8.15, 4.21, 10.65], [-10.24, 3.94, 10.78], [-13.42, 1.89, 10.92], [-6.97, 5.65, 10.87], [-10.2, 7.56, 11.05], [-8.16, 7.08, 11.28], [-12.25, 0.44, 11.35], [-9.76, 1.36, 12.27], [-10.59, 6.15, 12.26], [-7.13, 5.25, 12.97], [-13.1, 2.4, 12.93], [-8.8, 3.31, 13.89], [-11.47, 4.29, 13.89], [-13.51, 3.8, 14.14], [-9.98, 1.9, 14.3], [-10.29, 5.7, 14.3], [0.0, 0.0, 14.45], [-11.47, 7.11, 14.7], [-8.8, 0.49, 14.7], [-13.1, 1.41, 15.63], [-7.16, 6.19, 15.63], [-10.54, 5.21, 16.34], [-9.72, 2.39, 16.34], [-12.17, 3.31, 17.27], [-8.09, 4.29, 17.27], [-10.13, 3.8, 17.52], [-13.35, 1.9, 17.67], [-6.91, 5.7, 17.67], [-10.13, 0.0, 17.83], [-8.09, 7.11, 18.08], [-12.17, 0.49, 18.08], [-9.72, 1.41, 19.01], [-10.54, 6.19, 19.01], [-7.16, 5.21, 19.71], [-13.1, 2.39, 19.71], [-8.8, 3.31, 20.64], [-11.47, 4.29, 20.64], [0.0, 3.8, 20.9], [-9.98, 1.9, 21.05], [-10.29, 5.7, 21.05], [0.0, 0.0, 21.2], [-11.47, 7.11, 21.46], [-8.8, 0.49, 21.46], [-13.11, 1.37, 22.4], [-7.07, 6.04, 22.3], [-10.62, 5.21, 23.07], [-9.63, 2.52, 23.03], [-12.23, 3.21, 24.03], [-8.13, 4.53, 24.31], [-10.31, 3.76, 24.31], [-0.09, 1.96, 24.61], [-6.98, 5.96, 24.3], [-10.37, 0.2, 24.6], [-8.1, 7.54, 24.2], [-12.39, 0.46, 25.03], [-9.97, 1.78, 25.49], [-10.0, 6.7, 26.13], [-6.24, 6.33, 28.42], [-0.05, 2.61, 26.4], [-9.79, 5.25, 28.64], [-11.92, 3.37, 27.42], [-8.16, 7.01, 27.06], [-10.63, 0.33, 28.6], [-1.86, 6.36, 41.08], [-3.16, 7.43, 38.83], [-1.56, 0.36, 37.65], [-1.88, 6.33, 36.46], [-3.17, 7.41, 34.23], [-1.9, 6.35, 32.01], [-1.56, 0.38, 30.82], [-3.12, 7.44, 29.42], [-3.79, 4.19, 41.08], [-5.09, 5.26, 38.83], [-3.49, 5.79, 37.65], [-3.81, 4.16, 36.46], [-5.1, 5.24, 34.23], [-3.82, 4.17, 32.02], [-3.5, 5.81, 30.8], [-5.09, 5.26, 29.55], [-2.83, 1.47, 41.08], [-4.12, 2.54, 38.83], [-2.52, 3.08, 37.65], [-2.85, 1.45, 36.46], [-4.14, 2.52, 34.23], [-2.85, 1.44, 31.99], [-2.52, 3.07, 30.88], [-4.11, 2.51, 29.53], [-6.69, 4.73, 41.08], [-7.98, 5.8, 38.83], [-6.38, 6.34, 37.65], [-6.71, 4.7, 36.46], [-8.0, 5.78, 34.23], [-6.71, 4.69, 31.99], [-6.39, 6.32, 30.89], [-7.96, 5.76, 29.45], [-5.72, 2.01, 41.08], [-7.02, 3.09, 38.83], [-5.42, 3.62, 37.65], [-5.74, 1.99, 36.46], [-7.03, 3.07, 34.23], [-5.72, 1.96, 32.0], [-5.38, 3.62, 30.83], [-6.94, 3.02, 29.69], [-4.76, 6.9, 41.08], [-6.05, 0.37, 38.83], [-4.45, 0.91, 37.65], [-4.78, 6.87, 36.46], [-6.07, 0.35, 34.23], [-4.76, 6.87, 31.97], [-4.42, 0.87, 30.77], [-6.06, 0.32, 29.56], [-9.58, 5.27, 41.08], [-10.88, 6.34, 38.83], [-9.28, 6.88, 37.65], [-9.6, 5.25, 36.46], [-10.89, 6.32, 34.23], [-9.59, 5.25, 32.01], [-9.28, 6.87, 30.8], [-10.84, 6.36, 29.66], [-8.62, 2.56, 41.08], [-9.91, 3.63, 38.83], [-8.31, 4.16, 37.65], [-8.64, 2.53, 36.46], [-9.93, 3.61, 34.23], [-8.62, 2.51, 32.0], [-8.31, 4.16, 30.82], [-9.89, 3.66, 29.7], [-7.65, 7.44, 41.08], [-8.95, 0.91, 38.83], [-7.35, 1.45, 37.65], [-7.67, 7.42, 36.46], [-8.96, 0.89, 34.23], [-7.67, 7.41, 31.98], [-7.32, 1.43, 30.79], [-8.98, 0.87, 29.52], [-12.48, 5.81, 41.08], [-0.27, 6.89, 38.83], [-12.17, 7.42, 37.65], [-12.49, 5.79, 36.46], [-0.28, 6.87, 34.23], [-12.49, 5.79, 32.05], [-12.16, 7.45, 30.89], [-0.23, 6.92, 29.71], [-11.51, 3.1, 41.08], [-12.81, 4.17, 38.83], [-11.2, 4.71, 37.65], [-11.53, 3.07, 36.46], [-12.82, 4.15, 34.23], [-11.51, 3.07, 32.02], [-11.22, 4.7, 30.88], [-12.88, 4.23, 29.69], [-10.55, 0.39, 41.08], [-11.84, 1.46, 38.83], [-10.24, 1.99, 37.65], [-10.56, 0.36, 36.46], [-11.85, 1.44, 34.23], [-10.55, 0.38, 32.01], [-10.21, 1.98, 30.82], [-11.84, 1.46, 29.57], [-0.9, 3.64, 41.08], [-2.2, 4.71, 38.83], [-0.59, 5.25, 37.65], [-0.92, 3.62, 36.46], [-2.21, 4.69, 34.23], [-0.91, 3.62, 32.04], [-0.61, 5.26, 30.92], [-2.27, 4.67, 29.73], [-13.44, 0.93, 41.08], [-1.23, 2.0, 38.83], [-13.13, 2.54, 37.65], [-13.46, 0.9, 36.46], [-1.24, 1.98, 34.23], [-13.45, 0.93, 32.04], [-13.11, 2.56, 30.86], [-1.18, 1.94, 29.63]], "relaxed_positions_A": [[-1.62, 2.94, 6.92], [-3.12, 2.23, 7.62], [-7.26, 7.58, 7.73], [-2.41, 0.4, 7.92], [-6.43, 1.21, 8.84], [-0.55, 6.06, 8.79], [-3.83, 5.31, 9.63], [-2.96, 2.48, 9.53], [-5.48, 3.25, 10.4], [-1.4, 4.21, 10.65], [-3.48, 3.94, 10.78], [-6.66, 1.89, 10.92], [-0.21, 5.65, 10.87], [-3.45, 7.56, 11.05], [-1.4, 7.08, 11.28], [-5.5, 0.44, 11.35], [-3.01, 1.36, 12.27], [-3.84, 6.15, 12.26], [-0.38, 5.25, 12.97], [-6.34, 2.4, 12.93], [-2.04, 3.31, 13.89], [-4.71, 4.29, 13.89], [-6.75, 3.8, 14.14], [-3.22, 1.9, 14.3], [-3.53, 5.7, 14.3], [-6.75, 0.0, 14.45], [-4.71, 7.11, 14.7], [-2.04, 0.49, 14.7], [-6.35, 1.41, 15.63], [-0.41, 6.19, 15.63], [-3.78, 5.21, 16.34], [-2.97, 2.39, 16.34], [-5.42, 3.31, 17.27], [-1.34, 4.29, 17.27], [-3.38, 3.8, 17.52], [-6.6, 1.9, 17.67], [-0.15, 5.7, 17.67], [-3.38, 0.0, 17.83], [-1.34, 7.11, 18.08], [-5.42, 0.49, 18.08], [-2.97, 1.41, 19.01], [-3.78, 6.19, 19.01], [-0.41, 5.21, 19.71], [-6.35, 2.39, 19.71], [-2.04, 3.31, 20.64], [-4.71, 4.29, 20.64], [-6.75, 3.8, 20.9], [-3.22, 1.9, 21.05], [-3.53, 5.7, 21.05], [-6.75, 0.0, 21.2], [-4.71, 7.11, 21.46], [-2.04, 0.49, 21.46], [-6.34, 1.38, 22.48], [-0.43, 6.12, 22.42], [-3.78, 5.22, 23.07], [-2.97, 2.5, 23.02], [-5.47, 3.33, 24.13], [-1.3, 4.32, 24.29], [-3.45, 3.77, 24.31], [-6.74, 1.92, 24.35], [-0.21, 5.84, 24.34], [-3.47, 0.15, 25.02], [-1.39, 7.19, 24.86], [-5.59, 0.68, 25.14], [-2.98, 1.86, 25.61], [-4.35, 7.09, 28.82], [-13.45, 1.01, 28.93], [-5.58, 2.09, 28.9], [-3.71, 4.36, 28.92], [-8.36, 3.0, 27.8], [-0.7, 5.57, 27.88], [-2.7, 1.65, 28.93], [-8.37, 2.94, 6.92], [-9.87, 2.23, 7.62], [-0.51, 7.58, 7.73], [-9.16, 0.4, 7.92], [-13.19, 1.21, 8.84], [-7.3, 6.06, 8.79], [-10.59, 5.31, 9.63], [-9.71, 2.48, 9.53], [-12.24, 3.25, 10.4], [-8.15, 4.21, 10.65], [-10.24, 3.94, 10.78], [-13.42, 1.89, 10.92], [-6.97, 5.65, 10.87], [-10.2, 7.56, 11.05], [-8.16, 7.08, 11.28], [-12.25, 0.44, 11.35], [-9.76, 1.36, 12.27], [-10.59, 6.15, 12.26], [-7.13, 5.25, 12.97], [-13.1, 2.4, 12.93], [-8.8, 3.31, 13.89], [-11.47, 4.29, 13.89], [-13.51, 3.8, 14.14], [-9.98, 1.9, 14.3], [-10.29, 5.7, 14.3], [0.0, 0.0, 14.45], [-11.47, 7.11, 14.7], [-8.8, 0.49, 14.7], [-13.1, 1.41, 15.63], [-7.16, 6.19, 15.63], [-10.54, 5.21, 16.34], [-9.72, 2.39, 16.34], [-12.17, 3.31, 17.27], [-8.09, 4.29, 17.27], [-10.13, 3.8, 17.52], [-13.35, 1.9, 17.67], [-6.91, 5.7, 17.67], [-10.13, 0.0, 17.83], [-8.09, 7.11, 18.08], [-12.17, 0.49, 18.08], [-9.72, 1.41, 19.01], [-10.54, 6.19, 19.01], [-7.16, 5.21, 19.71], [-13.1, 2.39, 19.71], [-8.8, 3.31, 20.64], [-11.47, 4.29, 20.64], [0.0, 3.8, 20.9], [-9.98, 1.9, 21.05], [-10.29, 5.7, 21.05], [0.0, 0.0, 21.2], [-11.47, 7.11, 21.46], [-8.8, 0.49, 21.46], [-13.1, 1.31, 22.43], [-7.06, 6.09, 22.34], [-10.62, 5.23, 23.06], [-9.67, 2.53, 23.03], [-12.18, 3.26, 24.13], [-8.11, 4.52, 24.28], [-10.24, 3.82, 24.31], [0.02, 2.01, 24.79], [-6.97, 5.97, 24.35], [-10.31, 0.3, 24.7], [-8.08, 7.51, 24.26], [-12.25, 0.57, 25.22], [-9.79, 1.88, 25.51], [-9.94, 6.84, 26.26], [-6.44, 6.28, 28.8], [-0.01, 2.7, 26.57], [-9.72, 5.44, 28.96], [-11.79, 3.28, 27.65], [-8.11, 7.0, 27.19], [-10.55, 0.48, 28.89], [-1.8, 6.51, 41.44], [-3.09, 7.58, 39.2], [-1.49, 0.52, 38.01], [-1.81, 6.48, 36.82], [-3.1, 7.56, 34.6], [-1.81, 6.51, 32.4], [-1.46, 0.56, 31.23], [-3.1, 7.67, 29.97], [-3.73, 4.34, 41.44], [-5.02, 5.41, 39.2], [-3.42, 5.95, 38.01], [-3.74, 4.31, 36.82], [-5.03, 5.39, 34.6], [-3.75, 4.34, 32.35], [-3.41, 5.95, 31.17], [-4.98, 5.46, 29.86], [-2.76, 1.62, 41.44], [-4.06, 2.7, 39.2], [-2.45, 3.23, 38.01], [-2.78, 1.6, 36.82], [-4.07, 2.68, 34.6], [-2.76, 1.63, 32.38], [-2.44, 3.25, 31.17], [-4.06, 2.72, 29.89], [-6.62, 4.88, 41.44], [-7.92, 5.95, 39.2], [-6.31, 6.49, 38.01], [-6.64, 4.86, 36.82], [-7.93, 5.93, 34.6], [-6.64, 4.84, 32.3], [-6.29, 6.49, 31.26], [-7.99, 5.91, 29.79], [-5.66, 2.17, 41.44], [-6.95, 3.24, 39.2], [-5.35, 3.78, 38.01], [-5.67, 2.14, 36.82], [-6.96, 3.22, 34.6], [-5.66, 2.13, 32.32], [-5.33, 3.78, 31.12], [-6.89, 3.13, 29.98], [-4.69, 7.05, 41.44], [-5.99, 0.52, 39.2], [-4.38, 1.06, 38.01], [-4.71, 7.03, 36.82], [-6.0, 0.5, 34.6], [-4.69, 7.04, 32.35], [-4.38, 1.06, 31.14], [-5.93, 0.41, 29.79], [-9.52, 5.42, 41.44], [-10.81, 6.5, 39.2], [-9.21, 7.03, 38.01], [-9.53, 5.4, 36.82], [-10.82, 6.48, 34.6], [-9.52, 5.4, 32.34], [-9.22, 7.02, 31.12], [-10.81, 6.52, 29.97], [-8.55, 2.71, 41.44], [-9.85, 3.78, 39.2], [-8.24, 4.32, 38.01], [-8.57, 2.68, 36.82], [-9.86, 3.76, 34.6], [-8.56, 2.67, 32.3], [-8.25, 4.31, 31.13], [-9.85, 3.82, 29.99], [-7.59, 7.6, 41.44], [-8.88, 1.07, 39.2], [-7.28, 1.6, 38.01], [-7.6, 7.57, 36.82], [-8.89, 1.05, 34.6], [-7.6, 7.58, 32.29], [-7.26, 1.57, 31.08], [-8.95, 1.04, 29.86], [-12.41, 5.97, 41.44], [-0.2, 7.04, 39.2], [-12.1, 7.58, 38.01], [-12.43, 5.94, 36.82], [-0.21, 7.02, 34.6], [-12.42, 5.94, 32.38], [-12.1, 7.61, 31.2], [-0.18, 7.09, 30.05], [-11.45, 3.25, 41.44], [-12.74, 4.32, 39.2], [-11.14, 4.86, 38.01], [-11.46, 3.23, 36.82], [-12.75, 4.3, 34.6], [-11.45, 3.23, 32.35], [-11.16, 4.86, 31.2], [-12.78, 4.35, 30.01], [-10.48, 0.54, 41.44], [-11.78, 1.61, 39.2], [-10.17, 2.15, 38.01], [-10.5, 0.51, 36.82], [-11.79, 1.59, 34.6], [-10.49, 0.53, 32.33], [-10.16, 2.13, 31.12], [-11.81, 1.61, 29.87], [-0.83, 3.8, 41.44], [-2.13, 4.87, 39.2], [-0.52, 5.4, 38.01], [-0.85, 3.77, 36.82], [-2.14, 4.85, 34.6], [-0.84, 3.79, 32.38], [-0.53, 5.42, 31.22], [-2.16, 4.86, 30.02], [-13.38, 1.08, 41.44], [-1.16, 2.15, 39.2], [-13.07, 2.69, 38.01], [-13.39, 1.06, 36.82], [-1.17, 2.13, 34.6], [-13.37, 1.09, 32.37], [-13.06, 2.71, 31.16], [-1.16, 2.1, 29.93]], "largest_force_eV_per_A": 0.049}, "notes_on_the_results": {"warnings": ["TeO₂'s bare levels, and so the dipole, are those of its partly filled plane, and may be far from a real surface's. So may the line-up, where the crystals hardly bond.", "The joined cell has rearranged, moving an atom of O in TeO₂ by 4.2 Å, and another search could end elsewhere.", "The crystals have begun to react or mix, and the values include that. These atoms have lost at least half of their shortest bonds to their own crystal, and are bonded to the other: 8 O of TeO₂ (from Te to Ti) and 3 Te of TeO₂ (from O to Ti)."]}, "run_times": ["structure search with the learned potential PET-MAD and D3 (256 atoms): 1,561 s on 16 vCPUs (AMD EPYC).", "r²SCAN+rVV10 potentials and edges of a bulk crystal in our DFT code (12 atoms): 5 s on 16 vCPUs (AMD EPYC).", "HSE06 band edges of a bulk crystal in our DFT code (12 atoms): 10 s on 16 vCPUs (AMD EPYC).", "r²SCAN+rVV10 relaxation of a slab in our DFT code, 5 runs (112 to 256 atoms): 120 to 3,623 s each on 16 vCPUs (AMD EPYC, Intel Xeon).", "r²SCAN+rVV10 single point of a slab in our DFT code (256 atoms): 649 s on 60 vCPUs (AMD EPYC).", "r²SCAN+rVV10 single point of a slab in our DFT code, 2 runs (112 to 144 atoms): 40 to 182 s each on 16 vCPUs (AMD EPYC)."]}